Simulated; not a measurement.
{"material": "Pm-3m RbGeI₃(110) on P6₃/mmc AgCoO₂(10-14)", "family": "junctions of semiconductors and insulators", "design": {"substrate": "AgCoO2", "film": "RbGeI3", "fit": 1}, "method": "One abrupt interface between two stoichiometric slabs in vacuum, at 0 K, with the film strained to the substrate. Indices are on the axes of each space group's standard setting. Each crystal was relaxed beforehand in r²SCAN+rVV10 in VASP. The learned potential PET-MAD ranked its faces and endings, and with D3 chose the arrangement, and but for magnetic metals and some other magnets set the film's thinning and inner displacements and each slab's far face, which DFT holds as they are. r²SCAN+rVV10 in our DFT code (PAW, 480 eV, dipole correction) relaxed up to 6 Å on each side of the interface, and the same atoms of each slab alone, for up to three pairs of endings. The values are those of the pair with the highest work of separation less the cost of its two cuts, which is the potential's less what the bare slabs gain in DFT. Band edges are those of the unstrained bulk crystals in HSE06, plus any spin–orbit shift from r²SCAN in VASP, lined up by the atoms' potentials in each slab's middle, and followed to the interface along any field there.", "check_against_measurements": {"summary": "The valence offsets were compared with published measurements on 103 pairs, whatever face was measured, and the conduction offsets on 40, many of them derived from measured gaps. They were 0.91 and 0.93 eV off (root mean square). Half of the valence offsets were within 0.38 eV, but 19 missed by over 1 eV, and the worst by 3.9 eV. Sorted afterwards, those with a face that is said to be made neutral by a partly filled plane, or with a warning of a field, did no better than predicting no change, and those with a gap of over 6 eV were about 1.2 eV off. The work and the dipole are unchecked. About a fifth of the library was added after this comparison: most of its magnets, ordered alloys and semimetals, every crystal of over 24 atoms, and those with Pr, Nd or a noble gas.", "properties": {"valence offset": {"bar": "missed, with a mean error in a change of 0.92 eV, against a bar of 0.35 and 1.76 for predicting no change", "least_change_taken_as_resolved": "0.95 eV"}, "conduction offset": {"bar": "missed, with a mean error in a change of 0.70 eV, against a bar of 0.35 and 1.42 for predicting no change", "least_change_taken_as_resolved": "0.95 eV"}}}, "warnings": ["Nothing tests how far the two crystals would react in time, or whether this interface could be grown. Other faces, endings or oxygen contents can give very different values."], "caution": "Some of these results are doubtful; see the notes after them.", "substrate": {"formula": "AgCoO2", "space_group": "P6_3/mmc", "lattice_lengths_A": [2.853, 2.853, 12.242], "face": "(10-14)", "cells_in_the_ending": 1, "outer_planes_before_relaxing": "O, Ag at 0.6 Å, Co₂O₂ at 1.2 Å, AgO at 1.9 Å", "on_the_relaxed_bare_face": "each element's outermost atom lies at a depth of 0.0 Å for O, 0.4 Å for Ag and 1.1 Å for Co", "hse06_gap_eV": 2.8, "r2scan_rvv10_gap_without_spin_orbit_coupling_eV": 1.12, "spin_orbit_coupling_included": true, "bare_ionisation_energy_eV": 6.93, "bare_electron_affinity_eV": 4.13}, "film": {"formula": "RbGeI3", "space_group": "Pm-3m", "lattice_lengths_A": [5.826, 5.826, 5.826], "face": "(110)", "cells_in_the_ending": 1, "outer_planes_before_relaxing": "I, RbGeI at 2.1 Å (the cut goes through a plane of I₂, and leaves it partly filled, with I)", "on_the_relaxed_bare_face": "each element's outermost atom lies at a depth of 0.0 Å for I, 1.4 Å for Ge and 2.1 Å for Rb", "note": "The lattice lengths are the unstrained crystal's, and the bare levels the strained film's.", "hse06_gap_eV": 0.36, "r2scan_rvv10_gap_without_spin_orbit_coupling_eV": 0.33, "spin_orbit_coupling_included": true, "bare_ionisation_energy_eV": 4.87, "bare_electron_affinity_eV": 4.51}, "fit": "2 cells of RbGeI₃(110) on 2 of AgCoO₂(10-14), with [001] along [1-210], in 89.8 Å² and 252 atoms; the film is strained by −2.1% and −4.5% in the plane and +3.2% along its normal", "values": {"valence_offset_eV": 1.73, "conduction_offset_eV": -0.71, "work_of_separation_J_per_m2": 1.22, "shortest_distance_across_A": 1.84, "interface_dipole_eV": -0.33, "alignment": "straddling (type I), with the lower conduction edge in RbGeI₃ and the higher valence edge in RbGeI₃"}, "standard_errors": {"work_of_separation_J_per_m2": 0.2, "valence_offset_eV": 0.35, "conduction_offset_eV": 0.35, "interface_dipole_eV": 0.37, "shortest_distance_across_A": 0.03}, "definitions": {"valence_offset_eV": "The film's valence edge less the substrate's.", "conduction_offset_eV": "The film's conduction edge less the substrate's.", "work_of_separation_J_per_m2": "The energy to part the interface into two relaxed slabs, with the film still strained.", "shortest_distance_across_A": "The shortest distance between an atom of the substrate and one of the film.", "interface_dipole_eV": "How far joining raises the film's levels against the substrate's, from where a common vacuum level puts them.", "standard_errors": "Rough allowances for tied endings, a field in a slab, charge in r²SCAN's bands or a semimetal's gap on the k-mesh. They aren't statistical, and leave out the method's own error."}, "search": ["the learned potential PET-MAD, with D3's dispersion, relaxed 32 placings of 2 pairs of endings, and has a work of separation of 1.09 J/m² for this one", "AgCoO₂ ends, before relaxing and in one cell of its face, in O, Ag at 0.6 Å, Co₂O₂ at 1.2 Å, AgO at 1.9 Å", "RbGeI₃ ends, before relaxing and in one cell of its face, in I, RbGeI at 2.1 Å (the cut goes through a plane of I₂, and leaves it partly filled, with I)"], "other_endings": ["in the same DFT with AgCoO₂ ending in AgO, Co₂O₂ at 1.3 Å, AgO at 1.9 Å, AgO at 2.5 Å, which ranks 0.11 J/m² behind: valence offset +2.43 eV, conduction offset −0.01 eV, dipole +0.41 eV and work of separation 0.81 J/m², with a bare ionisation energy of 6.88 eV for AgCoO₂ and Ge–O nearest across (its joined cell's furthest atom, of Ge, moved 2.85 Å; less sure, for a field in a slab, charge in r²SCAN's own bands, states deep in a bare slab's gap, a rearranged joined cell, a rearranged bare slab and the start of a reaction or of mixing)", "another pair of endings ties with the first, in this ranking or in the potential's alone, so its values could have come first"], "bonding": "shortest distance across 1.84 Å (Ge–O, the film's atom first); contacts within 1.17 times their covalent radii and 0.7 Å of both atoms' shortest: Ge–O 2.2 per nm² at 1.84 Å, I–Ag 4.5 per nm² at 2.58–2.86 Å, I–Co 2.2 per nm² at 2.62–2.67 Å", "structure": {"cell_A": [[5.706, 0.0, 0.0], [0.0, 15.733, 0.0], [0.0, 0.0, 64.0]], "symbols": "O Ag O Co Co O Ag O O Ag O Co Co O Ag O O Ag O Co Co O Ag O O Ag O Co Co O Ag O O Ag O Co Co O Ag O O Ag O Co Co O Ag O O Ag O Co Co O Ag O O Ag O Co Co O Ag O O Ag O Co Co O Ag O O Ag O Co Co O Ag O O Ag O Co Co O Ag O O Ag O Co Co O Ag O O Ag O Co Co O Ag O O Ag O Co Co O Ag O O Ag O Co Co O Ag O O Ag O Co Co O Ag O O Ag O Co Co O Ag O O Ag O Co Co O Ag O O Ag O Co Co O Ag O O Ag O Co Co O Ag O O Ag O Co Co O Ag O O Ag O Co Co O Ag O O Ag O Co Co O Ag O O Ag O Co Co O Ag O I Rb Ge I I I Rb Ge I I I Rb Ge I I I Rb Ge I I I Rb Ge I I I Rb Ge I I I Rb Ge I I I Rb Ge I I I Rb Ge I I I Rb Ge I I I Rb Ge I I I Rb Ge I I", "substrate_atoms": 192, "positions_from_the_learned_potential_A": [[5.7, 14.41, 7.41], [1.42, 2.05, 7.77], [5.7, 5.33, 8.45], [1.43, 14.37, 8.49], [1.42, 6.5, 8.6], [5.7, 7.74, 8.56], [1.42, 11.06, 9.02], [1.43, 0.35, 9.18], [5.71, 14.15, 9.79], [5.7, 3.61, 9.64], [1.43, 6.84, 10.39], [5.7, 0.19, 10.41], [5.7, 8.09, 10.4], [1.43, 9.32, 10.43], [5.7, 12.48, 11.01], [5.7, 2.0, 11.05], [1.43, 15.73, 11.65], [1.42, 5.14, 11.64], [0.0, 8.39, 12.29], [1.42, 1.77, 12.3], [1.43, 9.63, 12.31], [2.85, 10.88, 12.34], [1.42, 14.07, 12.93], [1.43, 3.54, 12.98], [2.85, 1.54, 13.54], [0.0, 6.73, 13.58], [1.43, 9.92, 14.18], [0.0, 3.32, 14.22], [0.0, 11.18, 14.22], [1.43, 12.45, 14.26], [2.85, 15.64, 14.86], [0.0, 5.1, 14.9], [1.43, 3.09, 15.46], [1.43, 8.29, 15.5], [0.0, 11.47, 16.1], [1.43, 4.87, 16.14], [1.43, 12.74, 16.14], [2.85, 14.0, 16.18], [1.43, 1.45, 16.78], [1.43, 6.65, 16.82], [2.85, 4.64, 17.38], [0.0, 9.84, 17.42], [1.43, 13.03, 18.02], [0.0, 6.42, 18.06], [-0.0, 14.29, 18.06], [1.43, 15.55, 18.1], [2.85, 3.01, 18.7], [0.0, 8.2, 18.74], [1.43, 6.19, 19.31], [1.43, 11.39, 19.34], [0.0, 14.58, 19.95], [1.43, 7.97, 19.99], [1.43, 0.11, 19.99], [2.85, 1.37, 20.02], [1.43, 4.56, 20.63], [1.43, 9.75, 20.67], [2.85, 7.74, 21.23], [0.0, 12.94, 21.27], [1.43, 0.4, 21.87], [-0.0, 9.53, 21.91], [0.0, 1.66, 21.91], [1.43, 2.92, 21.95], [2.85, 6.11, 22.55], [0.0, 11.31, 22.59], [1.43, 9.3, 23.15], [1.43, 14.49, 23.19], [0.0, 1.95, 23.79], [1.43, 11.08, 23.83], [1.43, 3.21, 23.83], [2.85, 4.47, 23.87], [1.43, 7.66, 24.47], [1.43, 12.86, 24.51], [2.85, 10.86, 25.06], [0.0, 0.35, 25.14], [1.43, 3.49, 25.73], [0.0, 12.63, 25.74], [5.7, 4.76, 25.73], [1.43, 6.0, 25.74], [2.85, 9.26, 26.37], [0.01, 14.41, 26.42], [1.43, 12.4, 26.98], [1.42, 1.93, 27.16], [5.7, 5.11, 27.59], [1.43, 14.17, 27.64], [1.42, 6.34, 27.61], [2.84, 7.57, 27.61], [1.41, 10.76, 28.34], [1.4, 0.21, 28.44], [2.87, 13.88, 28.8], [5.7, 3.74, 29.13], [1.44, 6.63, 29.46], [0.01, 15.56, 29.71], [5.68, 7.86, 29.52], [1.42, 9.08, 29.56], [2.87, 12.23, 30.33], [1.58, 15.11, 30.85], [2.85, 14.41, 7.41], [4.27, 2.05, 7.77], [2.85, 5.33, 8.45], [4.28, 14.37, 8.49], [4.28, 6.5, 8.6], [2.85, 7.74, 8.56], [4.28, 11.06, 9.02], [4.28, 0.35, 9.18], [2.85, 14.15, 9.79], [2.85, 3.61, 9.64], [4.28, 6.84, 10.39], [2.85, 0.19, 10.41], [2.85, 8.09, 10.4], [4.28, 9.32, 10.43], [2.85, 12.48, 11.01], [2.85, 2.0, 11.05], [4.28, 15.73, 11.65], [4.28, 5.14, 11.64], [2.85, 8.39, 12.29], [4.28, 1.77, 12.3], [4.28, 9.63, 12.31], [0.0, 10.88, 12.34], [4.28, 14.07, 12.93], [4.28, 3.54, 12.98], [5.71, 1.54, 13.54], [2.85, 6.73, 13.58], [4.28, 9.92, 14.18], [2.85, 3.32, 14.22], [2.85, 11.18, 14.22], [4.28, 12.45, 14.26], [5.71, 15.64, 14.86], [2.85, 5.1, 14.9], [4.28, 3.09, 15.46], [4.28, 8.29, 15.5], [2.85, 11.47, 16.1], [4.28, 4.87, 16.14], [4.28, 12.74, 16.14], [5.71, 14.0, 16.18], [4.28, 1.45, 16.78], [4.28, 6.65, 16.82], [5.71, 4.64, 17.38], [2.85, 9.84, 17.42], [4.28, 13.03, 18.02], [2.85, 6.42, 18.06], [2.85, 14.29, 18.06], [4.28, 15.55, 18.1], [5.71, 3.01, 18.7], [2.85, 8.2, 18.74], [4.28, 6.19, 19.31], [4.28, 11.39, 19.34], [2.85, 14.58, 19.95], [4.28, 7.97, 19.99], [4.28, 0.11, 19.99], [5.71, 1.37, 20.02], [4.28, 4.56, 20.63], [4.28, 9.75, 20.67], [5.71, 7.74, 21.23], [2.85, 12.94, 21.27], [4.28, 0.4, 21.87], [2.85, 9.53, 21.91], [2.85, 1.66, 21.91], [4.28, 2.92, 21.95], [5.71, 6.11, 22.55], [2.85, 11.31, 22.59], [4.28, 9.3, 23.15], [4.28, 14.49, 23.19], [2.85, 1.95, 23.79], [4.28, 11.08, 23.83], [4.28, 3.21, 23.83], [5.71, 4.47, 23.87], [4.28, 7.66, 24.47], [4.28, 12.86, 24.51], [0.0, 10.86, 25.06], [2.85, 0.35, 25.14], [4.28, 3.49, 25.73], [2.85, 12.63, 25.74], [2.85, 4.75, 25.75], [4.27, 6.0, 25.74], [5.7, 9.25, 26.38], [2.86, 14.42, 26.41], [4.28, 12.4, 26.98], [4.29, 1.93, 27.15], [2.84, 5.07, 27.63], [4.29, 14.17, 27.64], [4.26, 6.34, 27.61], [5.7, 7.6, 27.66], [4.28, 10.78, 28.35], [4.33, 0.21, 28.44], [0.0, 13.91, 28.85], [2.82, 4.67, 29.94], [4.23, 6.62, 29.46], [2.87, 15.54, 29.55], [2.83, 7.92, 29.4], [4.25, 9.1, 29.56], [0.0, 12.36, 30.34], [4.18, 15.05, 30.82], [5.43, 11.59, 56.59], [2.58, 12.66, 54.44], [5.42, 9.27, 55.19], [2.59, 8.68, 55.25], [5.44, 14.5, 52.87], [5.44, 10.42, 52.65], [2.58, 8.72, 50.67], [5.44, 12.65, 50.67], [2.58, 12.65, 50.67], [5.44, 10.68, 48.54], [5.44, 14.62, 48.54], [2.58, 12.65, 46.42], [5.44, 8.72, 46.42], [2.58, 8.72, 46.42], [5.44, 14.62, 44.29], [5.44, 10.68, 44.29], [2.58, 8.72, 42.17], [5.44, 12.65, 42.17], [2.58, 12.65, 42.17], [5.44, 10.68, 40.04], [5.44, 14.62, 40.04], [2.58, 12.65, 37.91], [5.44, 8.72, 37.91], [2.58, 8.72, 37.91], [5.44, 14.68, 35.69], [5.41, 10.77, 35.9], [2.72, 8.79, 34.3], [2.89, 14.65, 32.07], [1.38, 11.55, 32.51], [5.63, 2.11, 31.11], [5.43, 3.72, 56.59], [2.58, 4.79, 54.44], [5.42, 1.4, 55.19], [2.59, 0.82, 55.25], [5.44, 6.63, 52.87], [5.44, 2.56, 52.65], [2.58, 0.85, 50.67], [5.44, 4.78, 50.67], [2.58, 4.78, 50.67], [5.44, 2.82, 48.54], [5.44, 6.75, 48.54], [2.58, 4.78, 46.42], [5.44, 0.85, 46.42], [2.58, 0.85, 46.42], [5.44, 6.75, 44.29], [5.44, 2.82, 44.29], [2.58, 0.85, 42.17], [5.44, 4.78, 42.17], [2.58, 4.78, 42.17], [5.44, 2.82, 40.04], [5.44, 6.75, 40.04], [2.58, 4.78, 37.91], [5.44, 0.85, 37.91], [2.58, 0.85, 37.91], [5.53, 6.65, 35.65], [5.43, 2.98, 35.75], [2.56, 1.29, 34.43], [5.55, 5.32, 33.2], [2.76, 4.78, 32.76], [5.59, 7.86, 32.12]], "relaxed_positions_A": [[5.7, 14.41, 7.41], [1.42, 2.05, 7.77], [5.7, 5.33, 8.45], [1.43, 14.37, 8.49], [1.42, 6.5, 8.6], [5.7, 7.74, 8.56], [1.42, 11.06, 9.02], [1.43, 0.35, 9.18], [5.71, 14.15, 9.79], [5.7, 3.61, 9.64], [1.43, 6.84, 10.39], [5.7, 0.19, 10.41], [5.7, 8.09, 10.4], [1.43, 9.32, 10.43], [5.7, 12.48, 11.01], [5.7, 2.0, 11.05], [1.43, 15.73, 11.65], [1.42, 5.14, 11.64], [0.0, 8.39, 12.29], [1.42, 1.77, 12.3], [1.43, 9.63, 12.31], [2.85, 10.88, 12.34], [1.42, 14.07, 12.93], [1.43, 3.54, 12.98], [2.85, 1.54, 13.54], [0.0, 6.73, 13.58], [1.43, 9.92, 14.18], [0.0, 3.32, 14.22], [0.0, 11.18, 14.22], [1.43, 12.45, 14.26], [2.85, 15.64, 14.86], [0.0, 5.1, 14.9], [1.43, 3.09, 15.46], [1.43, 8.29, 15.5], [0.0, 11.47, 16.1], [1.43, 4.87, 16.14], [1.43, 12.74, 16.14], [2.85, 14.0, 16.18], [1.43, 1.45, 16.78], [1.43, 6.65, 16.82], [2.85, 4.64, 17.38], [0.0, 9.84, 17.42], [1.43, 13.03, 18.02], [0.0, 6.42, 18.06], [0.0, 14.29, 18.06], [1.43, 15.55, 18.1], [2.85, 3.01, 18.7], [0.0, 8.2, 18.74], [1.43, 6.19, 19.31], [1.43, 11.39, 19.34], [0.0, 14.58, 19.95], [1.43, 7.97, 19.99], [1.43, 0.11, 19.99], [2.85, 1.37, 20.02], [1.43, 4.56, 20.63], [1.43, 9.75, 20.67], [2.85, 7.74, 21.23], [0.0, 12.94, 21.27], [1.43, 0.4, 21.87], [0.0, 9.53, 21.91], [0.0, 1.66, 21.91], [1.43, 2.92, 21.95], [2.85, 6.11, 22.55], [0.0, 11.31, 22.59], [1.43, 9.3, 23.15], [1.43, 14.49, 23.19], [0.0, 1.95, 23.79], [1.43, 11.08, 23.83], [1.43, 3.21, 23.83], [2.85, 4.47, 23.87], [1.43, 7.66, 24.47], [1.43, 12.86, 24.51], [2.85, 10.87, 25.06], [0.0, 0.36, 25.15], [1.42, 3.48, 25.73], [0.0, 12.63, 25.74], [5.7, 4.75, 25.74], [1.42, 6.0, 25.74], [2.85, 9.25, 26.38], [0.01, 14.42, 26.43], [1.43, 12.4, 26.98], [1.42, 1.94, 27.19], [5.7, 5.08, 27.59], [1.43, 14.16, 27.66], [1.42, 6.31, 27.62], [2.84, 7.55, 27.62], [1.41, 10.75, 28.32], [1.4, 0.21, 28.47], [2.87, 13.86, 28.83], [5.69, 3.78, 29.19], [1.43, 6.59, 29.48], [0.01, 15.52, 29.73], [5.69, 7.85, 29.5], [1.43, 9.08, 29.52], [2.86, 12.15, 30.34], [1.59, 15.05, 30.86], [2.85, 14.41, 7.41], [4.27, 2.05, 7.77], [2.85, 5.33, 8.45], [4.28, 14.37, 8.49], [4.28, 6.5, 8.6], [2.85, 7.74, 8.56], [4.28, 11.06, 9.02], [4.28, 0.35, 9.18], [2.85, 14.15, 9.79], [2.85, 3.61, 9.64], [4.28, 6.84, 10.39], [2.85, 0.19, 10.41], [2.85, 8.09, 10.4], [4.28, 9.32, 10.43], [2.85, 12.48, 11.01], [2.85, 2.0, 11.05], [4.28, 15.73, 11.65], [4.28, 5.14, 11.64], [2.85, 8.39, 12.29], [4.28, 1.77, 12.3], [4.28, 9.63, 12.31], [0.0, 10.88, 12.34], [4.28, 14.07, 12.93], [4.28, 3.54, 12.98], [5.71, 1.54, 13.54], [2.85, 6.73, 13.58], [4.28, 9.92, 14.18], [2.85, 3.32, 14.22], [2.85, 11.18, 14.22], [4.28, 12.45, 14.26], [5.71, 15.64, 14.86], [2.85, 5.1, 14.9], [4.28, 3.09, 15.46], [4.28, 8.29, 15.5], [2.85, 11.47, 16.1], [4.28, 4.87, 16.14], [4.28, 12.74, 16.14], [5.71, 14.0, 16.18], [4.28, 1.45, 16.78], [4.28, 6.65, 16.82], [5.71, 4.64, 17.38], [2.85, 9.84, 17.42], [4.28, 13.03, 18.02], [2.85, 6.42, 18.06], [2.85, 14.29, 18.06], [4.28, 15.55, 18.1], [5.71, 3.01, 18.7], [2.85, 8.2, 18.74], [4.28, 6.19, 19.31], [4.28, 11.39, 19.34], [2.85, 14.58, 19.95], [4.28, 7.97, 19.99], [4.28, 0.11, 19.99], [5.71, 1.37, 20.02], [4.28, 4.56, 20.63], [4.28, 9.75, 20.67], [5.71, 7.74, 21.23], [2.85, 12.94, 21.27], [4.28, 0.4, 21.87], [2.85, 9.53, 21.91], [2.85, 1.66, 21.91], [4.28, 2.92, 21.95], [5.71, 6.11, 22.55], [2.85, 11.31, 22.59], [4.28, 9.3, 23.15], [4.28, 14.49, 23.19], [2.85, 1.95, 23.79], [4.28, 11.08, 23.83], [4.28, 3.21, 23.83], [5.71, 4.47, 23.87], [4.28, 7.66, 24.47], [4.28, 12.86, 24.51], [-0.0, 10.86, 25.06], [2.86, 0.36, 25.15], [4.28, 3.48, 25.73], [2.85, 12.63, 25.74], [2.85, 4.74, 25.75], [4.27, 6.0, 25.74], [5.7, 9.23, 26.38], [2.86, 14.42, 26.43], [4.28, 12.4, 26.98], [4.29, 1.94, 27.19], [2.84, 5.05, 27.64], [4.29, 14.16, 27.65], [4.26, 6.31, 27.62], [5.7, 7.58, 27.65], [4.28, 10.76, 28.34], [4.33, 0.2, 28.46], [0.0, 13.87, 28.86], [2.84, 4.64, 29.93], [4.24, 6.59, 29.48], [2.87, 15.5, 29.57], [2.83, 7.9, 29.4], [4.24, 9.08, 29.52], [-0.01, 12.26, 30.33], [4.17, 14.99, 30.83], [5.43, 11.55, 56.58], [2.58, 12.62, 54.42], [5.42, 9.23, 55.17], [2.59, 8.64, 55.23], [5.44, 14.45, 52.86], [5.44, 10.38, 52.64], [2.58, 8.67, 50.66], [5.43, 12.61, 50.66], [2.58, 12.61, 50.66], [5.43, 10.64, 48.53], [5.43, 14.57, 48.53], [2.58, 12.61, 46.4], [5.43, 8.67, 46.4], [2.58, 8.67, 46.4], [5.43, 14.57, 44.28], [5.43, 10.64, 44.28], [2.58, 8.67, 42.15], [5.43, 12.61, 42.15], [2.58, 12.61, 42.15], [5.43, 10.64, 40.03], [5.43, 14.57, 40.03], [2.58, 12.61, 37.9], [5.43, 8.67, 37.9], [2.58, 8.67, 37.9], [5.45, 14.67, 35.63], [5.41, 10.74, 35.92], [2.72, 8.77, 34.29], [2.88, 14.54, 32.06], [1.36, 11.6, 32.56], [5.63, 2.06, 31.12], [5.43, 3.68, 56.58], [2.58, 4.75, 54.42], [5.42, 1.36, 55.17], [2.59, 0.78, 55.23], [5.44, 6.59, 52.86], [5.44, 2.52, 52.64], [2.58, 0.81, 50.66], [5.43, 4.74, 50.66], [2.58, 4.74, 50.66], [5.43, 2.77, 48.53], [5.43, 6.71, 48.53], [2.58, 4.74, 46.4], [5.43, 0.81, 46.4], [2.58, 0.81, 46.4], [5.43, 6.71, 44.28], [5.43, 2.77, 44.28], [2.58, 0.81, 42.15], [5.43, 4.74, 42.15], [2.58, 4.74, 42.15], [5.43, 2.77, 40.03], [5.43, 6.71, 40.03], [2.58, 4.74, 37.9], [5.43, 0.81, 37.9], [2.58, 0.81, 37.9], [5.53, 6.62, 35.65], [5.41, 2.95, 35.83], [2.54, 1.31, 34.38], [5.55, 5.41, 33.15], [2.73, 4.84, 32.77], [5.59, 7.93, 32.12]], "largest_force_eV_per_A": 0.02}, "notes_on_the_results": {"warnings": ["Alone, the slab of AgCoO₂ has states deep in its gap, as a face that isn't fully reconstructed does. Its bare levels, the dipole and the work may therefore be far from a real surface's, and so may the line-up where the crystals hardly bond.", "RbGeI₃'s bare levels, and so the dipole, are those of its partly filled plane, and may be far from a real surface's. So may the line-up, where the crystals hardly bond.", "The joined cell has next to no gap in r²SCAN, so the offsets depend on how the states there are filled.", "The joined cell has rearranged, moving an atom of Ag in AgCoO₂ by 1.6 Å and an atom of Ge in RbGeI₃ by 3.6 Å, and another search could end elsewhere.", "The crystals have begun to react or mix, and the values include that. These atoms have lost at least half of their shortest bonds to their own crystal, and are bonded to the other: 1 Ge of RbGeI₃ (from I to O) and 2 I of RbGeI₃ (from Ge to Ag)."]}, "run_times": ["structure search with the learned potential PET-MAD and D3 (252 atoms): 841 s on 16 vCPUs (AMD EPYC).", "r²SCAN+rVV10 potentials and edges of a bulk crystal in our DFT code, 2 runs (5 to 8 atoms): 4 to 12 s each on 16 vCPUs (AMD EPYC, Intel Xeon).", "HSE06 band edges of a bulk crystal in our DFT code, 2 runs (5 to 8 atoms): 9 to 18 s each on 16 vCPUs (AMD EPYC).", "r²SCAN+rVV10 relaxation of a slab in our DFT code, 2 runs (252 atoms): 1,011 to 2,002 s each on 60 vCPUs (Intel Xeon).", "r²SCAN+rVV10 single point of a slab in our DFT code, 2 runs (252 atoms): 382 to 475 s each on 60 vCPUs (Intel Xeon).", "r²SCAN+rVV10 relaxation of a slab in our DFT code, 3 runs (60 to 192 atoms): 181 to 2,332 s each on 16 vCPUs (Intel Xeon).", "r²SCAN+rVV10 single point of a slab in our DFT code, 3 runs (60 to 192 atoms): 57 to 628 s each on 16 vCPUs (Intel Xeon)."]}